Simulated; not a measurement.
{"material": "P4₂/mnm RuO₂(110) on Amm2 BaTiO₃(100)", "family": "metals on semiconductors and insulators", "design": {"substrate": "BaTiO3 Amm2", "film": "RuO2", "fit": 1}, "method": "One abrupt interface between two stoichiometric slabs in vacuum, at 0 K, with the film strained to the substrate. Indices are on the axes of each space group's standard setting. Each crystal was relaxed beforehand in r²SCAN+rVV10 in VASP. The learned potential PET-MAD ranked its faces and endings, and with D3 chose the arrangement, and but for magnetic metals and some other magnets set the film's thinning and inner displacements and each slab's far face, which DFT holds as they are. r²SCAN+rVV10 in our DFT code (PAW, 480 eV, dipole correction) relaxed up to 6 Å on each side of the interface, and the same atoms of each slab alone, for up to three pairs of endings. The values are those of the pair with the highest work of separation less the cost of its two cuts, which is the potential's less what the bare slabs gain in DFT. Band edges are those of the unstrained bulk crystals in HSE06, plus any spin–orbit shift from r²SCAN in VASP, lined up by the atoms' potentials in each slab's middle, and followed to the interface along any field there.", "check_against_measurements": {"summary": "The barriers were compared with published measurements on 249 pairs, whatever face was measured and with a pair's two barriers related by its measured gap, and were 0.45 eV off for electrons and 0.53 for holes (root mean square), with the largest misses on wide gaps. Their differences between two substrates under one metal beat predicting none, though for electrons only narrowly without the gaps of over 5 eV, but those between two metals on one substrate didn't: they were 0.44 eV off against 0.38, though 70% of those measured at 0.2 eV or more had the right sign. The works were compared with those of 62 pairs, mostly from liquid drops on ceramics or glass and then raised by 28% (the median by which the solid metals' calculated surface energies exceed their liquids' measured surface tensions), and were 0.76 J/m² too high on average, most of all on nitrides, SiC and diamond, and their differences were worse than predicting none (1.04 against 0.54 J/m²). The dipole is unchecked. Where two metals' barriers were calculated to differ by 0.65 eV or more, the measured difference was typically a third of that, so a ranking of metals is the calculation's, and may not hold in real contacts. The 25 electron barriers that were calculated at 0.6 eV or less, with 1.5 eV or more for holes, were 0.5 eV too low on average. About a fifth of the library was added after this comparison: most of its magnets, ordered alloys and semimetals, every crystal of over 24 atoms, and those with Pr, Nd or a noble gas. Eleven electron barriers with those metals, seven of them Cr's, were then 0.77 eV off, or 0.43 without Cr on BN, which was 2.2 eV too low. Three more were stopped unfinished.", "properties": {"electron barrier": {"bar": "missed, with an error in a change of substrate of 0.63 eV, against a bar of 0.40 and 1.31 for predicting no change", "least_change_taken_as_resolved": "0.65 eV"}, "hole barrier": {"bar": "missed, with an error in a change of substrate of 0.80 eV, against a bar of 0.40 and 1.71 for predicting no change", "least_change_taken_as_resolved": "0.8 eV"}}, "failed": {"a barrier's change between two metals on one substrate": "an error of 0.44 eV, against a bar of 0.40 and 0.38 for predicting no change", "work of separation": "an error in a change of 1.04 J/m², against a bar of 0.45 and 0.54 for predicting no change"}}, "known_limit": "Against measurements of liquid metals on crystals with a gap, this method's works of separation did worse than predicting no change. They are those of ideal, clean faces, and can be many times the measured ones, above all on diamond, SiC and nitrides.", "warnings": ["Nothing tests how far the two crystals would react in time, or whether this interface could be grown. Other faces, endings or oxygen contents can give very different values."], "caution": "Some of these results are doubtful; see the notes after them.", "substrate": {"formula": "BaTiO3", "space_group": "Amm2", "lattice_lengths_A": [3.972, 5.668, 5.683], "face": "(100)", "cells_in_the_ending": 1, "outer_planes_before_relaxing": "TiO₂, BaO at 2.0 Å", "on_the_relaxed_bare_face": "each element's outermost atom lies at a depth of 0.0 Å for O, 0.1 Å for Ti and 1.9 Å for Ba", "hse06_gap_eV": 3.52, "r2scan_rvv10_gap_without_spin_orbit_coupling_eV": 2.44, "spin_orbit_coupling_included": true, "bare_ionisation_energy_eV": 7.51, "bare_electron_affinity_eV": 4.0}, "film": {"formula": "RuO2", "space_group": "P4_2/mnm", "lattice_lengths_A": [4.469, 4.469, 3.11], "face": "(110)", "cells_in_the_ending": 1, "outer_planes_before_relaxing": "O, Ru₂O₂ at 1.2 Å, O at 2.5 Å", "on_the_relaxed_bare_face": "each element's outermost atom lies at a depth of 0.0 Å for O and 1.1 Å for Ru", "note": "The lattice lengths are the unstrained crystal's, and the bare levels the strained film's.", "bare_work_function_eV": 5.5}, "fit": "4 cells of RuO₂(110) on 5 of BaTiO₃(100), with [1-1-2] along [031], in 80.5 Å² and 221 atoms; the film is strained by +1.9% and +0.5% in the plane and −0.5% along its normal", "values": {"electron_barrier_eV": 1.69, "hole_barrier_eV": 1.83, "work_of_separation_J_per_m2": 1.71, "shortest_distance_across_A": 1.87, "interface_dipole_eV": -0.18}, "standard_errors": {}, "definitions": {"electron_barrier_eV": "The substrate's conduction edge less the Fermi level.", "hole_barrier_eV": "The Fermi level less the substrate's valence edge.", "work_of_separation_J_per_m2": "The energy to part the interface into two relaxed slabs, with the film still strained.", "shortest_distance_across_A": "The shortest distance between an atom of the substrate and one of the film.", "interface_dipole_eV": "How far joining raises the film's levels against the substrate's, from where a common vacuum level puts them."}, "search": ["the learned potential PET-MAD, with D3's dispersion, relaxed 32 placings of 2 pairs of endings, and has a work of separation of 1.66 J/m² for this one", "BaTiO₃ ends, before relaxing and in one cell of its face, in TiO₂, BaO at 2.0 Å", "RuO₂ ends, before relaxing and in one cell of its face, in O, Ru₂O₂ at 1.2 Å, O at 2.5 Å"], "other_endings": ["in the same DFT with BaTiO₃ ending in BaO, TiO₂ at 2.0 Å, which ranks 1.02 J/m² behind: electron barrier 2.83 eV, hole barrier 0.69 eV, dipole +2.29 eV and work of separation 0.69 J/m², with a bare ionisation energy of 3.91 eV for BaTiO₃ and O–Ba nearest across (its joined cell's furthest atom, of O, moved 0.14 Å; less sure, for charge in r²SCAN's own bands)"], "bonding": "shortest distance across 1.87 Å (O–Ti, the film's atom first); contacts within 1.17 times their covalent radii and 0.7 Å of both atoms' shortest: O–Ti 6.2 per nm² at 1.87–2.51 Å, Ru–O 5.0 per nm² at 1.96–1.99 Å", "structure": {"cell_A": [[-8.016, 4.013, 0.0], [-4.035, -8.027, 0.0], [0.0, 0.0, 44.8]], "symbols": "Ba O Ti O O Ba O Ti O O Ba O Ti O O Ba O Ti O O Ba O Ti O O Ba O Ti O O Ba O Ti O O Ba O Ti O O Ba O Ti O O Ba O Ti O O Ba O Ti O O Ba O Ti O O Ba O Ti O O Ba O Ti O O Ba O Ti O O Ba O Ti O O Ba O Ti O O Ba O Ti O O Ba O Ti O O Ba O Ti O O Ba O Ti O O Ba O Ti O O Ba O Ti O O Ba O Ti O O Ba O Ti O O O Ru Ru O O O O Ru Ru O O O O Ru Ru O O O O Ru Ru O O O O Ru Ru O O O O Ru Ru O O O O Ru Ru O O O O Ru Ru O O O O Ru Ru O O O O Ru Ru O O O O Ru Ru O O O O Ru Ru O O O O Ru Ru O O O O Ru Ru O O O O Ru Ru O O O O Ru Ru O O O", "substrate_atoms": 125, "positions_from_the_learned_potential_A": [[-8.03, -4.02, 6.73], [-5.97, -1.95, 6.68], [-6.05, -2.04, 8.57], [-5.99, -3.95, 8.59], [-7.97, -1.97, 8.59], [-8.03, -4.01, 10.63], [-5.97, -1.95, 10.62], [-6.07, -2.05, 12.59], [-5.98, -3.93, 12.59], [-7.95, -1.96, 12.59], [-8.03, -4.01, 14.57], [-5.97, -1.95, 14.57], [-6.07, -2.05, 16.56], [-5.98, -3.93, 16.56], [-7.95, -1.96, 16.56], [-8.03, -4.01, 18.55], [-5.97, -1.95, 18.55], [-6.06, -2.1, 20.56], [-6.01, -3.97, 20.52], [-7.99, -1.96, 20.55], [-8.03, -3.93, 22.54], [-5.9, -1.94, 22.36], [-6.39, -2.7, 25.3], [-6.04, -4.28, 24.44], [-7.83, -1.95, 24.42], [-8.02, -0.0, 6.73], [-5.96, 2.06, 6.68], [-6.04, 1.97, 8.57], [-5.98, 0.07, 8.59], [-7.96, 2.05, 8.59], [-8.02, 0.0, 10.63], [-5.96, 2.06, 10.62], [-6.06, 1.97, 12.59], [-5.97, 0.08, 12.59], [-7.94, 2.06, 12.59], [-8.02, 0.01, 14.57], [-5.96, 2.06, 14.57], [-6.06, 1.97, 16.56], [-5.97, 0.08, 16.56], [-7.94, 2.06, 16.56], [-8.02, 0.01, 18.55], [-5.96, 2.06, 18.55], [-6.07, 1.96, 20.57], [-5.98, 0.12, 20.52], [-7.93, 2.08, 20.56], [-7.95, -0.04, 22.49], [-5.99, 2.05, 22.56], [-6.01, 2.0, 24.6], [-5.84, 0.48, 25.51], [-7.94, 1.99, 24.25], [-4.02, -4.02, 6.73], [-1.96, -1.95, 6.68], [-2.04, -2.04, 8.57], [-9.99, 0.07, 8.59], [-3.95, -1.97, 8.59], [-4.02, -4.01, 10.63], [-1.96, -1.95, 10.62], [-2.05, -2.05, 12.59], [-9.98, 0.08, 12.59], [-3.94, -1.96, 12.59], [-4.02, -4.01, 14.57], [-1.96, -1.95, 14.57], [-2.05, -2.05, 16.56], [-9.98, 0.08, 16.56], [-3.94, -1.96, 16.56], [-4.02, -4.01, 18.55], [-1.96, -1.95, 18.55], [-2.07, -2.03, 20.59], [-9.95, 0.04, 20.59], [-3.93, -1.99, 20.48], [-4.07, -3.98, 22.64], [-2.07, -1.93, 22.47], [-1.66, -1.86, 24.51], [-2.06, -3.71, 24.37], [-4.61, -2.27, 25.49], [-4.01, -0.0, 6.73], [-5.98, -5.96, 6.68], [-6.06, -6.05, 8.57], [-1.97, 0.07, 8.59], [-7.98, -5.98, 8.59], [-4.01, 0.0, 10.63], [-5.98, -5.96, 10.62], [-6.08, -6.06, 12.59], [-1.96, 0.08, 12.59], [-7.96, -5.97, 12.59], [-4.01, 0.01, 14.57], [-5.98, -5.97, 14.57], [-6.08, -6.06, 16.56], [-1.96, 0.08, 16.56], [-7.96, -5.97, 16.56], [-4.01, 0.01, 18.55], [-5.98, -5.97, 18.55], [-6.11, -6.07, 20.6], [-1.96, 0.07, 20.53], [-7.96, -5.99, 20.58], [-4.08, -0.08, 22.53], [-5.91, -6.02, 22.49], [-6.37, -6.17, 24.55], [-1.99, 0.01, 24.27], [-4.06, 2.01, 24.25], [-8.01, 4.01, 6.73], [-9.98, -1.95, 6.68], [-10.07, -2.04, 8.57], [-10.0, -3.95, 8.59], [-3.96, -5.98, 8.59], [-12.04, -4.01, 10.63], [-9.98, -1.95, 10.62], [-10.08, -2.05, 12.59], [-10.0, -3.93, 12.59], [-3.95, -5.97, 12.59], [-12.05, -4.01, 14.57], [-9.98, -1.95, 14.57], [-10.08, -2.05, 16.56], [-10.0, -3.93, 16.56], [-3.95, -5.97, 16.56], [-12.05, -4.01, 18.55], [-9.98, -1.95, 18.55], [-10.06, -2.0, 20.44], [-9.98, -3.88, 20.58], [-3.89, -5.94, 20.57], [-11.97, -3.91, 22.53], [-10.07, -1.99, 22.94], [-9.81, -1.46, 24.74], [-10.22, -4.53, 25.55], [-3.4, -5.82, 25.52], [-3.64, -5.63, 38.12], [-6.65, -6.64, 36.88], [-11.16, -3.13, 37.05], [-0.98, 0.26, 37.02], [-3.26, -0.5, 37.01], [-3.64, -5.64, 35.77], [-6.65, -6.64, 35.01], [-3.64, -5.63, 33.84], [-2.12, -0.12, 33.82], [-3.97, -0.74, 33.83], [-4.3, -7.52, 33.83], [-6.65, -6.64, 32.61], [-3.63, -5.63, 31.9], [-6.64, -6.64, 30.7], [-11.15, -3.12, 30.68], [-0.95, 0.27, 30.7], [-3.27, -0.5, 30.68], [-3.65, -5.63, 29.45], [-6.59, -6.64, 28.78], [-3.6, -5.64, 27.5], [-2.08, -0.1, 27.58], [-3.94, -0.67, 27.53], [-4.26, -7.55, 27.51], [-6.48, -6.55, 26.39], [-4.63, -2.62, 38.12], [-7.65, -3.63, 36.88], [-4.14, -4.13, 37.05], [-6.01, -4.76, 37.02], [-8.29, -5.51, 37.01], [-4.63, -2.63, 35.77], [-7.64, -3.63, 35.01], [-4.63, -2.62, 33.84], [-7.15, -5.13, 33.82], [-4.97, 2.27, 33.83], [-5.29, -4.51, 33.83], [-7.64, -3.63, 32.61], [-4.63, -2.62, 31.9], [-7.64, -3.63, 30.71], [-4.13, -4.13, 30.67], [-5.98, -4.75, 30.7], [-8.3, -5.52, 30.69], [-4.63, -2.62, 29.45], [-7.61, -3.61, 28.81], [-4.57, -2.58, 27.47], [-7.09, -5.12, 27.64], [-4.9, 2.27, 27.58], [-5.24, -4.49, 27.49], [-7.56, -3.62, 26.45], [-10.66, -4.63, 38.12], [-1.62, -1.63, 36.88], [-6.13, 1.89, 37.05], [-8.0, 1.26, 37.02], [-2.26, -3.51, 37.01], [-10.66, -4.63, 35.77], [-1.62, -1.62, 35.01], [-10.66, -4.63, 33.84], [-9.14, 0.89, 33.82], [-2.98, -3.75, 33.83], [-7.28, 1.51, 33.83], [-1.62, -1.62, 32.61], [-10.65, -4.63, 31.9], [-1.62, -1.62, 30.69], [-6.12, 1.89, 30.68], [-7.97, 1.28, 30.7], [-2.28, -3.51, 30.68], [-10.66, -4.64, 29.47], [-1.6, -1.62, 28.76], [-10.6, -4.62, 27.53], [-9.12, 0.88, 27.57], [-2.96, -3.73, 27.51], [-7.28, 1.54, 27.51], [-1.68, -1.64, 26.36], [-5.63, 0.39, 38.12], [-8.64, -0.62, 36.88], [-5.13, -1.12, 37.05], [-7.01, -1.75, 37.02], [-9.28, -2.5, 37.01], [-5.63, 0.38, 35.77], [-8.64, -0.62, 35.01], [-5.63, 0.39, 33.84], [-8.14, -2.12, 33.82], [-10.0, -2.74, 33.83], [-6.29, -1.5, 33.83], [-8.64, -0.62, 32.61], [-5.62, 0.39, 31.9], [-8.64, -0.61, 30.7], [-5.13, -1.12, 30.67], [-6.98, -1.73, 30.7], [-9.3, -2.5, 30.69], [-5.62, 0.38, 29.45], [-8.63, -0.58, 28.79], [-5.62, 0.42, 27.5], [-8.16, -2.1, 27.63], [-9.98, -2.75, 27.62], [-6.29, -1.48, 27.44], [-8.82, -0.7, 26.42]], "relaxed_positions_A": [[-8.03, -4.02, 6.73], [-5.97, -1.95, 6.68], [-6.05, -2.04, 8.57], [-5.99, -3.95, 8.59], [-7.97, -1.97, 8.59], [-8.03, -4.01, 10.63], [-5.97, -1.95, 10.62], [-6.07, -2.05, 12.59], [-5.98, -3.93, 12.59], [-7.95, -1.96, 12.59], [-8.03, -4.01, 14.57], [-5.97, -1.95, 14.57], [-6.07, -2.05, 16.56], [-5.98, -3.93, 16.56], [-7.95, -1.96, 16.56], [-8.03, -4.01, 18.55], [-5.97, -1.95, 18.55], [-6.05, -2.1, 20.56], [-6.01, -3.97, 20.53], [-8.0, -1.96, 20.55], [-8.04, -3.93, 22.52], [-5.9, -1.95, 22.37], [-6.42, -2.7, 25.25], [-6.03, -4.28, 24.43], [-7.86, -1.94, 24.4], [-8.02, -0.0, 6.73], [-5.96, 2.06, 6.68], [-6.04, 1.97, 8.57], [-5.98, 0.07, 8.59], [-7.96, 2.05, 8.59], [-8.02, 0.0, 10.63], [-5.96, 2.06, 10.62], [-6.06, 1.97, 12.59], [-5.97, 0.08, 12.59], [-7.94, 2.06, 12.59], [-8.02, 0.01, 14.57], [-5.96, 2.06, 14.57], [-6.06, 1.97, 16.56], [-5.97, 0.08, 16.56], [-7.94, 2.06, 16.56], [-8.02, 0.01, 18.55], [-5.96, 2.06, 18.55], [-6.06, 1.97, 20.55], [-5.98, 0.12, 20.52], [-7.93, 2.08, 20.56], [-7.95, -0.03, 22.48], [-5.98, 2.05, 22.57], [-6.0, 2.0, 24.58], [-5.81, 0.46, 25.51], [-7.93, 1.97, 24.27], [-4.02, -4.02, 6.73], [-1.96, -1.95, 6.68], [-2.04, -2.04, 8.57], [-9.99, 0.07, 8.59], [-3.95, -1.97, 8.59], [-4.02, -4.01, 10.63], [-1.96, -1.95, 10.62], [-2.05, -2.05, 12.59], [-9.98, 0.08, 12.59], [-3.94, -1.96, 12.59], [-4.02, -4.01, 14.57], [-1.96, -1.95, 14.57], [-2.05, -2.05, 16.56], [-9.98, 0.08, 16.56], [-3.94, -1.96, 16.56], [-4.02, -4.01, 18.55], [-1.96, -1.95, 18.55], [-2.07, -2.03, 20.57], [-9.95, 0.04, 20.58], [-3.93, -1.99, 20.49], [-4.06, -3.98, 22.63], [-2.05, -1.93, 22.48], [-1.65, -1.86, 24.5], [-2.07, -3.71, 24.38], [-4.61, -2.32, 25.52], [-4.01, -0.0, 6.73], [-5.98, -5.96, 6.68], [-6.06, -6.05, 8.57], [-1.97, 0.07, 8.59], [-7.98, -5.98, 8.59], [-4.01, 0.0, 10.63], [-5.98, -5.96, 10.62], [-6.08, -6.06, 12.59], [-1.96, 0.08, 12.59], [-7.96, -5.97, 12.59], [-4.01, 0.01, 14.57], [-5.98, -5.97, 14.57], [-6.08, -6.06, 16.56], [-1.96, 0.08, 16.56], [-7.96, -5.97, 16.56], [-4.01, 0.01, 18.55], [-5.98, -5.97, 18.55], [-6.1, -6.07, 20.58], [-1.96, 0.07, 20.53], [-7.96, -5.98, 20.58], [-4.06, -0.08, 22.52], [-5.92, -6.03, 22.5], [-6.37, -6.17, 24.53], [-1.98, 0.01, 24.29], [-4.06, 2.02, 24.26], [-8.01, 4.01, 6.73], [-9.98, -1.95, 6.68], [-10.07, -2.04, 8.57], [-10.0, -3.95, 8.59], [-3.96, -5.98, 8.59], [-12.04, -4.01, 10.63], [-9.98, -1.95, 10.62], [-10.08, -2.05, 12.59], [-10.0, -3.93, 12.59], [-3.95, -5.97, 12.59], [-12.05, -4.01, 14.57], [-9.98, -1.95, 14.57], [-10.08, -2.05, 16.56], [-10.0, -3.93, 16.56], [-3.95, -5.97, 16.56], [-12.05, -4.01, 18.55], [-9.98, -1.95, 18.55], [-10.06, -2.0, 20.43], [-9.98, -3.88, 20.58], [-3.9, -5.94, 20.57], [-11.98, -3.91, 22.52], [-10.09, -1.99, 22.96], [-9.8, -1.45, 24.73], [-10.23, -4.52, 25.54], [-3.4, -5.79, 25.53], [-3.63, -5.63, 38.1], [-6.65, -6.64, 36.86], [-11.16, -3.12, 37.03], [-0.98, 0.26, 37.01], [-3.26, -0.49, 37.0], [-3.64, -5.63, 35.76], [-6.64, -6.63, 35.0], [-3.64, -5.63, 33.83], [-2.12, -0.11, 33.8], [-3.97, -0.73, 33.81], [-4.3, -7.52, 33.81], [-6.65, -6.63, 32.6], [-3.63, -5.63, 31.88], [-6.64, -6.64, 30.68], [-11.15, -3.12, 30.65], [-0.95, 0.27, 30.69], [-3.28, -0.5, 30.67], [-3.64, -5.63, 29.43], [-6.57, -6.63, 28.78], [-3.59, -5.63, 27.48], [-2.06, -0.1, 27.58], [-3.91, -0.67, 27.53], [-4.24, -7.54, 27.49], [-6.5, -6.55, 26.39], [-4.63, -2.62, 38.1], [-7.65, -3.63, 36.86], [-4.14, -4.13, 37.03], [-6.01, -4.76, 37.01], [-8.29, -5.51, 37.0], [-4.63, -2.62, 35.76], [-7.64, -3.62, 35.0], [-4.63, -2.62, 33.83], [-7.15, -5.13, 33.8], [-4.97, 2.28, 33.81], [-5.29, -4.51, 33.81], [-7.64, -3.62, 32.6], [-4.63, -2.62, 31.88], [-7.64, -3.63, 30.7], [-4.13, -4.12, 30.65], [-5.98, -4.74, 30.69], [-8.31, -5.52, 30.67], [-4.62, -2.61, 29.42], [-7.59, -3.61, 28.81], [-4.55, -2.59, 27.46], [-7.07, -5.11, 27.63], [-4.89, 2.28, 27.57], [-5.22, -4.48, 27.47], [-7.54, -3.59, 26.45], [-10.66, -4.63, 38.1], [-1.62, -1.62, 36.86], [-6.13, 1.89, 37.03], [-8.0, 1.26, 37.01], [-2.26, -3.5, 37.0], [-10.66, -4.63, 35.76], [-1.62, -1.62, 35.0], [-10.66, -4.63, 33.83], [-9.14, 0.89, 33.8], [-2.97, -3.74, 33.81], [-7.28, 1.51, 33.81], [-1.62, -1.62, 32.6], [-10.65, -4.63, 31.88], [-1.62, -1.61, 30.68], [-6.12, 1.89, 30.65], [-7.97, 1.28, 30.68], [-2.28, -3.51, 30.67], [-10.66, -4.64, 29.43], [-1.58, -1.61, 28.76], [-10.58, -4.61, 27.5], [-9.1, 0.89, 27.57], [-2.94, -3.72, 27.51], [-7.25, 1.54, 27.49], [-1.65, -1.64, 26.37], [-5.63, 0.39, 38.1], [-8.64, -0.62, 36.86], [-5.13, -1.12, 37.03], [-7.01, -1.75, 37.01], [-9.28, -2.5, 37.0], [-5.63, 0.39, 35.76], [-8.64, -0.61, 35.0], [-5.63, 0.39, 33.83], [-8.14, -2.12, 33.8], [-10.0, -2.74, 33.81], [-6.29, -1.5, 33.81], [-8.64, -0.61, 32.6], [-5.62, 0.39, 31.88], [-8.64, -0.61, 30.69], [-5.13, -1.12, 30.65], [-6.97, -1.73, 30.69], [-9.3, -2.5, 30.68], [-5.62, 0.39, 29.42], [-8.61, -0.58, 28.8], [-5.59, 0.42, 27.47], [-8.14, -2.09, 27.64], [-9.94, -2.74, 27.62], [-6.27, -1.48, 27.44], [-8.78, -0.69, 26.43]], "largest_force_eV_per_A": 0.081}, "notes_on_the_results": {"warnings": ["The joined cell has rearranged, moving an atom of O in BaTiO₃ by 1.3 Å, and another search could end elsewhere.", "The crystals have begun to react or mix, and the values include that. These atoms have lost at least half of their shortest bonds to their own crystal, and are bonded to the other: 4 O of BaTiO₃ (from Ti to Ru)."]}, "run_times": ["structure search with the learned potential PET-MAD and D3 (221 atoms): 547 s on 16 vCPUs (Intel Xeon).", "r²SCAN+rVV10 potentials and edges of a bulk crystal in our DFT code (5 atoms): 17 s on 16 vCPUs (Intel Xeon).", "HSE06 band edges of a bulk crystal in our DFT code (5 atoms): 19 s on 16 vCPUs (Intel Xeon).", "r²SCAN+rVV10 relaxation of a slab in our DFT code, 5 runs (96 to 221 atoms): 71 to 921 s each on 16 vCPUs (AMD EPYC).", "r²SCAN+rVV10 single point of a slab in our DFT code, 2 runs (221 atoms): 262 to 268 s each on 60 vCPUs (AMD EPYC).", "r²SCAN+rVV10 single point of a slab in our DFT code, 3 runs (96 to 125 atoms): 77 to 189 s each on 16 vCPUs (AMD EPYC)."]}